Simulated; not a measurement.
{"material": "P31c Si₃N₄(10-10) on F-43m AlAs(110)", "family": "junctions of semiconductors and insulators", "design": {"substrate": "AlAs", "film": "Si3N4 P31c", "fit": 1}, "method": "One abrupt interface between two stoichiometric slabs in vacuum, at 0 K, with the film strained to the substrate. Indices are on the axes of each space group's standard setting. Each crystal was relaxed beforehand in r²SCAN+rVV10 in VASP. The learned potential PET-MAD ranked its faces and endings, and with D3 chose the arrangement, and but for magnetic metals and some other magnets set the film's thinning and inner displacements and each slab's far face, which DFT holds as they are. r²SCAN+rVV10 in our DFT code (PAW, 480 eV, dipole correction) relaxed up to 6 Å on each side of the interface, and the same atoms of each slab alone, for up to three pairs of endings. The values are those of the pair with the highest work of separation less the cost of its two cuts, which is the potential's less what the bare slabs gain in DFT. Band edges are those of the unstrained bulk crystals in HSE06, plus any spin–orbit shift from r²SCAN in VASP, lined up by the atoms' potentials in each slab's middle, and followed to the interface along any field there.", "check_against_measurements": {"summary": "The valence offsets were compared with published measurements on 103 pairs, whatever face was measured, and the conduction offsets on 40, many of them derived from measured gaps. They were 0.91 and 0.93 eV off (root mean square). Half of the valence offsets were within 0.38 eV, but 19 missed by over 1 eV, and the worst by 3.9 eV. Sorted afterwards, those with a face that is said to be made neutral by a partly filled plane, or with a warning of a field, did no better than predicting no change, and those with a gap of over 6 eV were about 1.2 eV off. The work and the dipole are unchecked. About a fifth of the library was added after this comparison: most of its magnets, ordered alloys and semimetals, every crystal of over 24 atoms, and those with Pr, Nd or a noble gas.", "properties": {"valence offset": {"bar": "missed, with a mean error in a change of 0.92 eV, against a bar of 0.35 and 1.76 for predicting no change", "least_change_taken_as_resolved": "0.95 eV"}, "conduction offset": {"bar": "missed, with a mean error in a change of 0.70 eV, against a bar of 0.35 and 1.42 for predicting no change", "least_change_taken_as_resolved": "0.95 eV"}}}, "known_limit": "Our DFT code often warns that a k-mesh, which is shifted off Γ, lacks the crystal's symmetry. For 107 bulk crystals with that warning, the HSE06 gaps were within 0.1 eV of VASP's. Its effect on the slabs is untested.", "warnings": ["Only those faces of Si₃N₄ that have small cells were tried, so it may have one of lower energy.", "Nothing tests how far the two crystals would react in time, or whether this interface could be grown. Other faces, endings or oxygen contents can give very different values."], "caution": "Some of these results are doubtful; see the notes after them.", "substrate": {"formula": "AlAs", "space_group": "F-43m", "lattice_lengths_A": [5.667, 5.667, 5.667], "face": "(110)", "cells_in_the_ending": 1, "outer_planes_before_relaxing": "AlAs, AlAs at 2.0 Å", "on_the_relaxed_bare_face": "each element's outermost atom lies at a depth of 0.0 Å for As and 0.7 Å for Al", "hse06_gap_eV": 1.98, "r2scan_rvv10_gap_without_spin_orbit_coupling_eV": 1.76, "spin_orbit_coupling_included": true, "bare_ionisation_energy_eV": 5.74, "bare_electron_affinity_eV": 3.76}, "film": {"formula": "Si3N4", "space_group": "P31c", "lattice_lengths_A": [7.744, 7.744, 5.614], "face": "(10-10)", "cells_in_the_ending": 1, "outer_planes_before_relaxing": "N₂, Si₂N at 0.5 Å, Si at 1.1 Å, Si at 1.7 Å (the cut goes through a plane of N₄, and leaves it partly filled, with N₂)", "on_the_relaxed_bare_face": "each element's outermost atom lies at a depth of 0.0 Å for N and 0.7 Å for Si", "note": "The lattice lengths are the unstrained crystal's, and the bare levels the strained film's.", "hse06_gap_eV": 6.14, "r2scan_rvv10_gap_without_spin_orbit_coupling_eV": 5.31, "spin_orbit_coupling_included": false, "bare_ionisation_energy_eV": 9.45, "bare_electron_affinity_eV": 3.31}, "fit": "1 cell of Si₃N₄(10-10) on 2 of AlAs(110), with [0001] along [001], in 45.4 Å² and 120 atoms; the film is strained by +3.5% and +0.9% in the plane and −1.3% along its normal", "values": {"valence_offset_eV": -2.13, "conduction_offset_eV": 2.04, "work_of_separation_J_per_m2": 2.17, "shortest_distance_across_A": 1.86, "interface_dipole_eV": 1.58, "alignment": "straddling (type I), with the lower conduction edge in AlAs and the higher valence edge in AlAs"}, "standard_errors": {}, "definitions": {"valence_offset_eV": "The film's valence edge less the substrate's.", "conduction_offset_eV": "The film's conduction edge less the substrate's.", "work_of_separation_J_per_m2": "The energy to part the interface into two relaxed slabs, with the film still strained.", "shortest_distance_across_A": "The shortest distance between an atom of the substrate and one of the film.", "interface_dipole_eV": "How far joining raises the film's levels against the substrate's, from where a common vacuum level puts them."}, "search": ["the learned potential PET-MAD, with D3's dispersion, relaxed 32 placings of 2 pairs of endings, and has a work of separation of 2.12 J/m² for this one", "AlAs ends, before relaxing and in one cell of its face, in AlAs, AlAs at 2.0 Å", "Si₃N₄ ends, before relaxing and in one cell of its face, in N₂, Si₂N at 0.5 Å, Si at 1.1 Å, Si at 1.7 Å (the cut goes through a plane of N₄, and leaves it partly filled, with N₂)"], "other_endings": ["in the same DFT with Si₃N₄ ending in Si, SiN at 0.7 Å, N₄ at 1.2 Å, Si at 1.7 Å (the cut goes through a plane of Si₂, and leaves it partly filled, with Si), which ranks 0.22 J/m² behind: valence offset −2.71 eV, conduction offset +1.45 eV, dipole −1.65 eV and work of separation 1.42 J/m², with a bare ionisation energy of 6.81 eV for Si₃N₄ and N–Al nearest across (its joined cell's furthest atom, of Al, moved 1.33 Å; less sure, for states deep in a bare slab's gap and a rearranged joined cell)"], "bonding": "shortest distance across 1.86 Å (N–Al, the film's atom first); contacts within 1.17 times their covalent radii and 0.7 Å of both atoms' shortest: N–Al 4.4 per nm² at 1.86–1.89 Å, Si–As 4.4 per nm² at 2.38–2.52 Å", "structure": {"cell_A": [[0.0, 5.667, 0.0], [-8.015, 0.0, 0.0], [0.0, 0.0, 50.4]], "symbols": "Al As Al As Al As Al As Al As Al As Al As Al As Al As Al As Al As Al As Al As Al As Al As Al As Al As Al As N N N Si Si Si Si N N N N N Si Si Si Si N N N N N Si Si Si Si N N N N N N Si Si Si Si N N N N N Si Si Si Si N N N N N Si Si Si Si N N N N N N Si Si Si Si N N N N N Si Si Si Si N N N N N Si Si Si Si N N N", "substrate_atoms": 36, "positions_from_the_learned_potential_A": [[-4.01, 5.24, 7.21], [-2.01, 4.08, 6.53], [-2.0, 2.85, 8.66], [-4.01, 1.43, 8.77], [-4.01, 5.65, 10.77], [-2.0, 4.22, 10.73], [-2.0, 2.83, 12.76], [-4.01, 1.42, 12.76], [-4.01, 0.0, 14.76], [-2.0, 4.25, 14.76], [-2.0, 2.83, 16.76], [-4.01, 1.42, 16.76], [-4.06, 5.63, 18.72], [-2.0, 4.29, 18.72], [-1.99, 2.8, 20.64], [-4.02, 1.42, 20.65], [-3.75, 0.04, 22.6], [-1.9, 4.13, 22.67], [-0.0, 5.24, 7.21], [-6.01, 4.08, 6.53], [-6.01, 2.85, 8.66], [-0.0, 1.43, 8.77], [-8.01, 5.65, 10.77], [-6.01, 4.22, 10.73], [-6.01, 2.83, 12.76], [0.0, 1.42, 12.76], [0.0, 0.0, 14.76], [-6.01, 4.25, 14.76], [-6.01, 2.83, 16.76], [-8.01, 1.42, 16.76], [-7.96, 5.64, 18.74], [-6.01, 4.17, 18.87], [-6.02, 2.83, 21.03], [-8.0, 1.42, 20.69], [-0.11, 0.15, 22.74], [-5.99, 4.49, 23.02], [-1.97, 3.93, 43.73], [-7.46, 5.4, 43.87], [-4.8, 4.25, 43.49], [-5.99, 5.26, 43.16], [-0.56, 4.44, 43.19], [-3.32, 4.1, 42.79], [-2.39, 1.32, 41.63], [-3.23, 5.57, 41.59], [-3.28, 2.75, 41.61], [-6.02, 0.43, 41.61], [-0.26, 4.34, 41.44], [-0.78, 1.49, 41.16], [-7.6, 0.19, 40.93], [-4.65, 0.16, 40.57], [-0.63, 3.08, 40.33], [-3.68, 3.03, 39.95], [-4.85, 4.3, 39.71], [-4.31, 1.47, 39.43], [-2.05, 3.31, 39.33], [-7.24, 5.65, 39.24], [-7.35, 2.83, 39.2], [-6.35, 4.2, 38.82], [-7.39, 1.37, 38.24], [-4.36, 1.36, 37.69], [-1.81, 2.99, 37.65], [-0.96, 1.46, 37.44], [-3.5, 2.8, 37.15], [-6.03, 4.19, 37.13], [-6.02, 1.37, 37.14], [-3.5, 5.64, 37.11], [-0.96, 4.29, 36.82], [-1.81, 0.16, 36.62], [-4.37, 4.2, 36.58], [-7.39, 4.2, 36.03], [-6.35, 1.37, 35.43], [-7.35, 5.66, 35.06], [-7.26, 2.8, 35.03], [-2.04, 0.5, 34.94], [-4.3, 4.32, 34.84], [-4.84, 1.47, 34.54], [-3.65, 0.19, 34.3], [-0.65, 0.2, 33.92], [-4.66, 3.03, 33.73], [-7.66, 3.03, 33.35], [-0.83, 4.31, 33.11], [-0.3, 1.49, 32.8], [-6.05, 3.33, 32.71], [-3.25, 5.63, 32.62], [-3.34, 2.82, 32.59], [-2.35, 4.2, 32.22], [-3.38, 1.37, 31.62], [-0.36, 1.36, 31.07], [-5.82, 2.99, 31.03], [-4.96, 1.46, 30.82], [-7.51, 2.8, 30.53], [-2.02, 4.19, 30.51], [-2.02, 1.37, 30.52], [-7.51, 5.64, 30.49], [-4.97, 4.29, 30.21], [-5.82, 0.16, 30.01], [-0.36, 4.2, 29.96], [-3.37, 4.23, 29.45], [-2.32, 1.38, 28.82], [-3.35, 0.01, 28.46], [-3.17, 2.87, 28.41], [-6.07, 0.44, 28.34], [-0.37, 4.33, 28.2], [-0.82, 1.47, 27.9], [-7.67, 0.17, 27.67], [-4.68, 0.19, 27.36], [-0.67, 3.02, 27.06], [-3.61, 3.07, 26.76], [-4.77, 4.36, 26.41], [-4.36, 1.56, 26.37], [-2.07, 3.09, 25.92], [-7.18, 0.02, 26.01], [-7.31, 2.9, 26.02], [-6.33, 4.25, 25.52], [-7.26, 1.47, 25.04], [-4.57, 1.48, 24.72], [-1.91, 2.39, 24.28], [-0.6, 1.37, 24.06], [-3.23, 1.42, 23.8], [-5.98, 1.57, 23.99]], "relaxed_positions_A": [[-4.01, 5.24, 7.21], [-2.01, 4.08, 6.53], [-2.0, 2.85, 8.66], [-4.01, 1.43, 8.77], [-4.01, 5.65, 10.77], [-2.0, 4.22, 10.73], [-2.0, 2.83, 12.76], [-4.01, 1.42, 12.76], [-4.01, 0.0, 14.76], [-2.0, 4.25, 14.76], [-2.0, 2.83, 16.76], [-4.01, 1.42, 16.76], [-4.06, 5.64, 18.72], [-2.0, 4.3, 18.72], [-1.99, 2.81, 20.64], [-4.02, 1.43, 20.65], [-3.75, 0.06, 22.61], [-1.91, 4.13, 22.69], [-0.0, 5.24, 7.21], [-6.01, 4.08, 6.53], [-6.01, 2.85, 8.66], [-0.0, 1.43, 8.77], [-8.01, 5.65, 10.77], [-6.01, 4.22, 10.73], [-6.01, 2.83, 12.76], [0.0, 1.42, 12.76], [0.0, 0.0, 14.76], [-6.01, 4.25, 14.76], [-6.01, 2.83, 16.76], [-8.01, 1.42, 16.76], [-7.95, 5.64, 18.74], [-6.01, 4.17, 18.88], [-6.02, 2.83, 21.07], [-8.0, 1.42, 20.69], [-0.11, 0.17, 22.75], [-5.99, 4.5, 23.05], [-1.98, 3.93, 43.77], [-7.46, 5.39, 43.9], [-4.8, 4.25, 43.52], [-5.99, 5.26, 43.19], [-0.56, 4.43, 43.22], [-3.32, 4.1, 42.83], [-2.39, 1.32, 41.66], [-3.23, 5.56, 41.62], [-3.29, 2.74, 41.65], [-6.02, 0.42, 41.64], [-0.27, 4.33, 41.47], [-0.78, 1.48, 41.2], [-7.6, 0.18, 40.96], [-4.65, 0.15, 40.6], [-0.63, 3.08, 40.37], [-3.68, 3.03, 39.99], [-4.85, 4.3, 39.74], [-4.32, 1.47, 39.46], [-2.05, 3.3, 39.37], [-7.24, 5.65, 39.27], [-7.35, 2.83, 39.24], [-6.35, 4.2, 38.86], [-7.39, 1.36, 38.27], [-4.37, 1.36, 37.72], [-1.81, 2.99, 37.68], [-0.96, 1.45, 37.47], [-3.5, 2.8, 37.18], [-6.03, 4.19, 37.17], [-6.03, 1.36, 37.17], [-3.5, 5.63, 37.15], [-0.96, 4.28, 36.86], [-1.81, 0.16, 36.66], [-4.37, 4.19, 36.61], [-7.39, 4.2, 36.07], [-6.36, 1.36, 35.47], [-7.35, 5.65, 35.09], [-7.26, 2.8, 35.07], [-2.04, 0.49, 34.97], [-4.3, 4.32, 34.88], [-4.84, 1.47, 34.57], [-3.65, 0.19, 34.34], [-0.65, 0.2, 33.96], [-4.66, 3.03, 33.76], [-7.66, 3.02, 33.38], [-0.84, 4.3, 33.15], [-0.3, 1.49, 32.84], [-6.05, 3.33, 32.75], [-3.26, 5.63, 32.65], [-3.34, 2.82, 32.63], [-2.35, 4.19, 32.25], [-3.39, 1.36, 31.65], [-0.36, 1.36, 31.1], [-5.82, 2.99, 31.06], [-4.96, 1.45, 30.86], [-7.51, 2.8, 30.57], [-2.02, 4.19, 30.55], [-2.02, 1.36, 30.55], [-7.51, 5.63, 30.53], [-4.97, 4.28, 30.24], [-5.82, 0.16, 30.04], [-0.36, 4.19, 30.0], [-3.38, 4.23, 29.47], [-2.32, 1.38, 28.84], [-3.35, 0.01, 28.5], [-3.18, 2.86, 28.44], [-6.08, 0.43, 28.37], [-0.37, 4.32, 28.23], [-0.82, 1.47, 27.94], [-7.67, 0.17, 27.69], [-4.68, 0.19, 27.38], [-0.67, 3.02, 27.08], [-3.61, 3.06, 26.79], [-4.77, 4.36, 26.45], [-4.38, 1.56, 26.4], [-2.07, 3.08, 25.96], [-7.19, 0.01, 26.03], [-7.31, 2.9, 26.05], [-6.33, 4.24, 25.54], [-7.27, 1.47, 25.06], [-4.59, 1.47, 24.74], [-1.91, 2.39, 24.31], [-0.61, 1.37, 24.08], [-3.24, 1.41, 23.84], [-5.99, 1.58, 24.0]], "largest_force_eV_per_A": 0.037}, "notes_on_the_results": {"warnings": ["Alone, the slab of Si₃N₄ has states deep in its gap, as a face that isn't fully reconstructed does. Its bare levels, the dipole and the work may therefore be far from a real surface's, and so may the line-up where the crystals hardly bond.", "The joined cell has rearranged, moving an atom of N in Si₃N₄ by 1.4 Å, and another search could end elsewhere."]}, "run_times": ["structure search with the learned potential PET-MAD and D3 (120 atoms): 524 s on 16 vCPUs (AMD EPYC).", "r²SCAN+rVV10 potentials and edges of a bulk crystal in our DFT code, 2 runs (2 to 28 atoms): 4 to 8 s each on 16 vCPUs (AMD EPYC).", "HSE06 band edges of a bulk crystal in our DFT code, 2 runs (2 to 28 atoms): 6 to 12 s each on 16 vCPUs (AMD EPYC).", "r²SCAN+rVV10 relaxation of a slab in our DFT code, 5 runs (36 to 120 atoms): 33 to 218 s each on 16 vCPUs (AMD EPYC, Intel Xeon).", "r²SCAN+rVV10 single point of a slab in our DFT code, 5 runs (36 to 120 atoms): 17 to 108 s each on 16 vCPUs (AMD EPYC, Intel Xeon)."]}